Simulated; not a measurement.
{"title": "F dissolved in VC, between its sites and at its vacancies", "series": ["F in conducting carbides, at vacancies", "F in conducting carbides, between the sites", "Light impurities in VC, at C vacancies", "Light impurities in VC, at V vacancies", "Light impurities in VC, between the sites"], "method": "Plane-wave PAW DFT in VASP 6.6.1, in a neutral periodic cell of the ideal crystal, of fixed size, with no spin–orbit coupling. The supercells have no spin, though PBEsol tested the guest's main structures for a moment. The learned potentials PET-MAD-S 1.6 and PET-OMAD-S 1.0 proposed structures and shaped the optimiser's steps, and give none of the values. r²SCAN relaxed them with quicker settings: a coarse 2×2×2 k-mesh, a smearing of 0.2 eV, a cutoff of 400 eV, and softer PAW datasets, some with fewer semicore shells. Those also gave the guest's force constants, by central differences with the host held still. Its final energies are single points at 500 eV, with the recommended or harder datasets, on a 5×5×5 mesh in the coarse mesh's density (Harris's energy), extrapolated from a smearing of 0.1 eV to none. For those each structure was given any symmetry that it had within 0.1 Å, and stretched to those datasets' lattice, which was relaxed at 800 eV. r²SCAN+rVV10, PBEsol and RPBE gave single points at those structures on the coarse mesh, stretched to each one's own lattice (for r²SCAN+rVV10 only to first order, by the pressure), and take r²SCAN's correction for the mesh and its force constants. Each relaxed its own gases and elements.", "search": "Each potential relaxed the guest from starts all over the crystal and within 2.8 Å of each vacancy, and shook the lowest forms. Forms with a neighbour of another element in the vacancy, and the guest at that neighbour's site, were also sought. r²SCAN screened the unlike low ones by single points, and relaxed the likeliest. A lower form can be missed, and the guest meets no other defect or guest. Twenty random cases were searched again, harder and from another seed but with the same potentials. They gave no lower interstitial, and one trap that was 0.04 eV lower. ", "definitions": "A solution energy is that of putting one guest atom in the crystal, in the lowest form found, and is positive where that costs energy. It's static unless it has the zero-point energies, of the guest and the gas alone. At a vacancy the guest may take the empty site or lie beside it, and the removed atom joins its own pure element (diamond; body-centred cubic V), so those energies are lower in a crystal that is poor in that element, and the sites are not for one equilibrium. A binding energy is that gained when an interstitial guest meets a vacancy that is already there. A solubility is the guests per host atom in equilibrium with 1 bar of each named gas, for an ideal gas and guests that don't meet. Above about −2 it only says how far the guest's activity must fall for the solution to be dilute, and any compound that the guest forms with the host would cap it. Values at a temperature count the guest's own harmonic vibrations and its equivalent places, but not the host's vibrations, expansion, melting or changes of phase, which can be worth a decade or two. A relaxation volume is the defect's swelling of the crystal at a fixed shape: the rise in the cell's pressure times its volume, over the bulk modulus for an even scaling of the perfect crystal. A free crystal's can differ much where the crystal is anisotropic or its atoms shift under pressure, and a small one even in sign. The strain energy is roughly what the even swelling would release, and hasn't been taken off.", "known_errors": "We found no sound measurement for this sort of guest and host, so these values are unchecked. In tests, a still finer mesh moved solution and binding energies by up to 0.07 eV (6%) in eight cases, harder datasets at 600 eV by up to 0.04 eV (1%) in six, and a self-consistent density moved five solution energies by up to 0.03 eV (1%). Seventeen metals' vacancies were within 3% of a second program's. The fine mesh's own correction can be 0.6 eV (20 to 60%), so the other methods, which borrow it, aren't wholly independent. The cell's size wasn't tested. Relaxation volumes come from the coarse mesh, and were up to 12% off for five interstitials, and probably about 20% for copper's vacancy, though one doubtful test gave 50%.", "doubts": ["In tests with spin in another program, r²SCAN gave this crystal moments, alone or around a vacancy, which are probably an error of that functional. These runs leave them out."], "host": {"name": "VC", "structure": "rock salt", "space_group": "Fm-3m (225)", "r²SCAN lattice constants, Å": [4.147, 4.147, 4.147], "r²SCAN bulk modulus, under a uniform stretch with no relaxation, GPa": 322, "supercell": "128 sites, about 12 Å or more from their images", "formation energy, eV per atom": {"r²SCAN": -0.58, "r²SCAN+rVV10": -0.59, "PBEsol": -0.53, "RPBE": -0.48}, "r²SCAN mean Bader charges, e": {"V": 1.58, "C": -1.58}}, "forms": {"as an interstitial": {"solution energy, eV": {"from F₂ gas": {"static": {"r²SCAN": -0.11, "r²SCAN+rVV10": -0.09, "PBEsol": 0.19, "RPBE": 0.25}, "with zero-point energies": {"r²SCAN": -0.09, "r²SCAN+rVV10": -0.07, "PBEsol": 0.21, "RPBE": 0.27}}, "from HF, leaving H₂": {"static": {"r²SCAN": 2.71, "r²SCAN+rVV10": 2.73, "PBEsol": 2.99, "RPBE": 2.94}, "with zero-point energies": {"r²SCAN": 2.65, "r²SCAN+rVV10": 2.67, "PBEsol": 2.93, "RPBE": 2.89}}}, "agreement": "r²SCAN, r²SCAN+rVV10, PBEsol and RPBE put the static solution energy from F₂ gas from -0.11 to 0.25 eV, a spread of 327% of r²SCAN's value, and differ on its sign.", "log₁₀ of the solubility in this form": {"under F₂": {"100 °C": {"r²SCAN": -2.3, "r²SCAN+rVV10": -2.6, "PBEsol": -6.4, "RPBE": -7.2}, "400 °C": {"r²SCAN": -2.8, "r²SCAN+rVV10": -3.0, "PBEsol": -5.1, "RPBE": -5.6}, "800 °C": {"r²SCAN": -3.0, "r²SCAN+rVV10": -3.1, "PBEsol": -4.5, "RPBE": -4.7}}, "under HF and H₂": {"100 °C": {"r²SCAN": -39.7, "r²SCAN+rVV10": -39.9, "PBEsol": -43.6, "RPBE": -42.9}, "400 °C": {"r²SCAN": -23.7, "r²SCAN+rVV10": -23.8, "PBEsol": -25.9, "RPBE": -25.5}, "800 °C": {"r²SCAN": -16.2, "r²SCAN+rVV10": -16.3, "PBEsol": -17.6, "RPBE": -17.3}}}, "r²SCAN's lowest form": {"form": "The guest is on a site of C, 0.24 Å from its centre. An atom of C (2.4 Å from the guest) lies off the sites, or shares one.", "guest's nearest atoms' distances, Å": {"V": [2.17, 2.17, 2.17, 2.43, 2.43, 2.43], "C": [2.39, 2.75, 2.75, 2.75]}, "guest's Bader charge, e": -0.86, "guest's Bader volume, Å³": 9.1, "quanta of the guest's vibrations, meV": [32, 32, 42], "relaxation volume, Å³": 11.5, "strain energy of the fixed cell, eV": 0.12, "atoms around the guest (x y z from it, Å)": "V -0.13 -2.17 -0.13; V -0.13 0.13 2.17; V 2.17 0.13 -0.13; C -1.38 1.38 -1.38; V -2.43 0.04 -0.04; V -0.04 0.04 -2.43; V -0.04 2.43 -0.04; C 1.94 -1.94 -0.13; C 1.94 0.13 1.94; C -0.13 -1.94 1.94; C -0.13 -1.96 -2.20; C -0.13 2.20 1.96; C 1.96 0.13 -2.20; C 1.96 2.20 -0.13; C -2.20 -1.96 -0.13; C -2.20 0.13 1.96; C -2.13 0.28 -2.13; C -2.13 2.13 -0.28; C -0.28 2.13 -2.13; V 1.92 -1.92 1.92; V 1.90 -1.90 -2.18; V 1.90 2.18 1.90"}}, "at the C vacancy": {"lone vacancy's formation energy, eV": {"r²SCAN": -0.55, "r²SCAN+rVV10": -0.45, "PBEsol": -0.58, "RPBE": -0.76}, "solution energy, with the making of the vacancy, eV": {"from F₂ gas": {"static": {"r²SCAN": -3.36, "r²SCAN+rVV10": -3.37, "PBEsol": -2.84, "RPBE": -2.76}, "with zero-point energies": {"r²SCAN": -3.35, "r²SCAN+rVV10": -3.35, "PBEsol": -2.82, "RPBE": -2.74}}, "from HF, leaving H₂": {"static": {"r²SCAN": -0.54, "r²SCAN+rVV10": -0.55, "PBEsol": -0.04, "RPBE": -0.06}, "with zero-point energies": {"r²SCAN": -0.6, "r²SCAN+rVV10": -0.62, "PBEsol": -0.11, "RPBE": -0.12}}}, "binding energy, eV": {"static": {"r²SCAN": 2.7, "r²SCAN+rVV10": 2.82, "PBEsol": 2.46, "RPBE": 2.25}, "with zero-point energies": {"r²SCAN": 2.71, "r²SCAN+rVV10": 2.83, "PBEsol": 2.46, "RPBE": 2.25}}, "agreement": "r²SCAN, r²SCAN+rVV10, PBEsol and RPBE put the static binding energy from 2.25 to 2.82 eV, a spread of 21% of r²SCAN's value.", "log₁₀ of the vacancies per host atom that would trap half of the guests": {"100 °C": {"r²SCAN": -36.0, "r²SCAN+rVV10": -37.7, "PBEsol": -32.8, "RPBE": -29.9}, "400 °C": {"r²SCAN": -19.8, "r²SCAN+rVV10": -20.7, "PBEsol": -18.0, "RPBE": -16.4}, "800 °C": {"r²SCAN": -12.2, "r²SCAN+rVV10": -12.8, "PBEsol": -11.1, "RPBE": -10.1}}, "in r²SCAN": {"form": "The guest is on a site of C, 0.0 Å from its centre.", "guest's nearest atoms' distances, Å": {"V": [2.29, 2.29, 2.29, 2.29, 2.29, 2.29], "C": [2.92, 2.92, 2.92, 2.92, 2.92, 2.92, 2.92, 2.92, 2.92, 2.92, 2.92, 2.92]}, "guest's Bader charge, e": -0.87, "guest's Bader volume, Å³": 9.4, "quanta of the guest's vibrations, meV": [31, 31, 31], "relaxation volume, Å³": 4.5, "strain energy of the fixed cell, eV": 0.02, "atoms around the guest (x y z from it, Å)": "V -2.29 0.00 0.00; V 0.00 -2.29 0.00; V 0.00 0.00 2.29; V 0.00 0.00 -2.29; V 0.00 2.29 0.00; V 2.29 0.00 0.00; C 0.00 2.06 2.06; C 0.00 -2.06 -2.06; C 2.06 0.00 2.06; C 2.06 -2.06 0.00; C -2.06 0.00 -2.06; C -2.06 2.06 0.00; C 2.06 2.06 0.00; C 2.06 0.00 -2.06; C 0.00 2.06 -2.06; C -2.06 -2.06 0.00; C -2.06 0.00 2.06; C 0.00 -2.06 2.06"}}, "at the V vacancy": {"lone vacancy's formation energy, eV": {"r²SCAN": 4.51, "r²SCAN+rVV10": 4.73, "PBEsol": 4.19, "RPBE": 3.62}, "solution energy, with the making of the vacancy, eV": {"from F₂ gas": {"static": {"r²SCAN": 0.92, "r²SCAN+rVV10": 1.01, "PBEsol": 1.09, "RPBE": 0.9}, "with zero-point energies": {"r²SCAN": 0.94, "r²SCAN+rVV10": 1.03, "PBEsol": 1.11, "RPBE": 0.92}}, "from HF, leaving H₂": {"static": {"r²SCAN": 3.75, "r²SCAN+rVV10": 3.83, "PBEsol": 3.89, "RPBE": 3.59}, "with zero-point energies": {"r²SCAN": 3.69, "r²SCAN+rVV10": 3.77, "PBEsol": 3.83, "RPBE": 3.54}}}, "binding energy, eV": {"static": {"r²SCAN": 3.47, "r²SCAN+rVV10": 3.63, "PBEsol": 3.29, "RPBE": 2.97}, "with zero-point energies": {"r²SCAN": 3.47, "r²SCAN+rVV10": 3.63, "PBEsol": 3.29, "RPBE": 2.97}}, "agreement": "r²SCAN, r²SCAN+rVV10, PBEsol and RPBE put the static binding energy from 2.97 to 3.63 eV, a spread of 19% of r²SCAN's value.", "log₁₀ of the vacancies per host atom that would trap half of the guests": {"100 °C": {"r²SCAN": -46.3, "r²SCAN+rVV10": -48.4, "PBEsol": -43.8, "RPBE": -39.5}, "400 °C": {"r²SCAN": -25.4, "r²SCAN+rVV10": -26.5, "PBEsol": -24.0, "RPBE": -21.6}, "800 °C": {"r²SCAN": -15.7, "r²SCAN+rVV10": -16.4, "PBEsol": -14.8, "RPBE": -13.3}}, "the lone vacancy, in r²SCAN": "Its lowest form found isn't the plain one. Sites with no atom of their own within 0.7 Å: V (0.0 Å from the emptied site), C (2.1 Å from the emptied site), C (2.1 Å from the emptied site). An atom of C (0.8 Å from the emptied site) lies off the sites, or shares one. An atom of C (0.8 Å from the emptied site) lies off the sites, or shares one.", "in r²SCAN": {"form": "The guest is on a site of C, 0.08 Å from its centre. Sites with no atom of their own within 0.7 Å: V (2.2 Å from the guest), C (4.2 Å from the guest). An atom of C (2.7 Å from the guest) lies off the sites, or shares one. An atom of C (2.7 Å from the guest) lies off the sites, or shares one.", "guest's nearest atoms' distances, Å": {"V": [2.21, 2.26, 2.26, 2.26, 2.26], "C": [2.65, 2.65, 2.86, 2.86, 2.86, 2.86, 2.87, 2.87, 2.87, 2.87]}, "guest's Bader charge, e": -0.83, "guest's Bader volume, Å³": 9.4, "quanta of the guest's vibrations, meV": [33, 34, 40], "relaxation volume, Å³": 2.6, "strain energy of the fixed cell, eV": 0.01, "atoms around the guest (x y z from it, Å)": "V 0.00 0.00 -2.21; V 0.00 -2.26 0.09; V -2.26 0.00 0.09; V 2.26 0.00 0.09; V 0.00 2.26 0.09; C 0.52 0.52 2.55; C -0.52 -0.52 2.55; C -2.07 0.00 -1.98; C 0.00 -2.07 -1.98; C 0.00 2.07 -1.98; C 2.07 0.00 -1.98; C 1.88 0.04 2.17; C 0.04 1.88 2.17; C -0.04 -1.88 2.17; C -1.88 -0.04 2.17; C 2.06 -2.06 0.08; C -2.06 2.06 0.08; C 2.06 2.06 0.08; C -2.06 -2.06 0.08; V -2.03 -2.03 -1.97; V 2.03 2.03 -1.97; V 2.03 -2.03 -1.97"}}}, "run_times": ["a perfect crystal, relaxed in r²SCAN in VASP, 4 runs (1 to 2 atoms): 64 to 152 s each on 32 vCPUs (AMD EPYC, Intel Xeon).", "a perfect crystal, relaxed in PBEsol in VASP, 3 runs (1 to 2 atoms): 40 to 49 s each on 32 vCPUs (AMD EPYC).", "a perfect crystal, relaxed in RPBE in VASP, 3 runs (1 to 2 atoms): 35 to 57 s each on 32 vCPUs (AMD EPYC, Intel Xeon).", "a perfect crystal, relaxed in r²SCAN+rVV10 in VASP, 3 runs (1 to 2 atoms): 68 to 111 s each on 32 vCPUs (AMD EPYC).", "a reference gas, relaxed in r²SCAN in VASP, with its vibrations, 3 runs (2 atoms): 197 to 355 s each on 16 vCPUs (AMD EPYC, Intel Xeon).", "a reference gas, relaxed in PBEsol in VASP, with its vibrations, 3 runs (2 atoms): 142 to 195 s each on 16 vCPUs (AMD EPYC, Intel Xeon).", "a reference gas, relaxed in RPBE in VASP, with its vibrations, 3 runs (2 atoms): 90 to 153 s each on 16 vCPUs (AMD EPYC).", "a reference gas, relaxed in r²SCAN+rVV10 in VASP, with its vibrations, 3 runs (2 atoms): 550 to 829 s each on 16 vCPUs (AMD EPYC).", "single points in r²SCAN and r²SCAN+rVV10 in VASP, with Bader charges by critic2, and r²SCAN's levels on the fine mesh, 9 runs (127 to 129 atoms): 4,704 to 9,723 s each on 32 vCPUs (AMD EPYC, Intel Xeon).", "a PBEsol single point in VASP, on the coarse mesh, 9 runs (127 to 129 atoms): 976 to 1,510 s each on 16 vCPUs (AMD EPYC, Intel Xeon).", "a RPBE single point in VASP, on the coarse mesh, 9 runs (127 to 129 atoms): 988 to 2,060 s each on 16 vCPUs (AMD EPYC, Intel Xeon).", "a search for forms and paths with the learned potential PET-MAD-S 1.6, which only proposes structures (129 atoms): 4,691 s on 8 vCPUs (Intel Xeon).", "a search for forms and paths with the learned potential PET-OMAD-S 1.0, which only proposes structures (129 atoms): 3,894 s on 8 vCPUs (Intel Xeon).", "the choice of the next runs, with any further paths from the learned potential PET-MAD-S 1.6, 9 runs: 6 to 19 s each on 4 vCPUs (AMD EPYC, Intel Xeon).", "a r²SCAN single point in VASP, to screen a proposed structure, 83 runs (127 to 129 atoms): 622 to 3,125 s each on 16 vCPUs (AMD EPYC, Intel Xeon).", "a r²SCAN relaxation in VASP, with the guest's force constants, 4 runs (128 to 129 atoms): 5,672 to 11,657 s each on 32 vCPUs (AMD EPYC).", "a r²SCAN search for a saddle in VASP, with the guest's force constants and a descent to its ends, 8 runs (129 atoms): 5,972 to 14,980 s each on 32 vCPUs (AMD EPYC, Intel Xeon).", "PBEsol single points in VASP, with and without spin, 4 runs (128 to 129 atoms): 2,223 to 2,825 s each on 16 vCPUs (AMD EPYC, Intel Xeon).", "a search for single sites' forms with the learned potential PET-MAD-S 1.6, which only proposes structures, 2 runs (127 atoms): 349 to 352 s each on 4 vCPUs (Intel Xeon).", "a search for single sites' forms with the learned potential PET-OMat-S 1.0, which only proposes structures, 2 runs (127 atoms): 249 to 253 s each on 4 vCPUs (Intel Xeon).", "a r²SCAN relaxation in VASP, 5 runs (127 atoms): 1,426 to 2,489 s each on 32 vCPUs (AMD EPYC, Intel Xeon).", "a search for the guest's forms at a vacancy with the learned potential PET-MAD-S 1.6, which only proposes structures, 4 runs (128 atoms): 136 to 399 s each on 8 vCPUs (AMD EPYC, Intel Xeon).", "a search for the guest's forms at a vacancy with the learned potential PET-OMAD-S 1.0, which only proposes structures, 2 runs (128 atoms): 100 to 186 s each on 8 vCPUs (Intel Xeon)."]}